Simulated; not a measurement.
{"formula": "Ni6Cu5Si", "space_group": "Cmmm", "property": "orbital make-up of the electronic states", "method": {"name": "r²SCAN, with Löwdin's projections of the states", "program": "our DFT code", "known_error": "In our tests on 61 crystals, our DFT code and VASP agreed within 0.05 eV on a centre and 1 point on a share nine times in ten, but another choice of orbitals often changes a share by 10 to 60% of itself, and typically moves a centre by 0.1 eV, or by 0.3 for an early metal's d and 0.7 for a metal's p."}, "notes": ["Our DFT code projects the states on free atoms' orbitals, made orthogonal by Löwdin's method, and our own script averages over energy, so counts and shares are approximate.", "A shell's centre is the mean energy of the middle 80% of its filled states, over all its element's atoms, and its marks are the means around their 10% and 90% points. Its count includes its share of the bonds, so a formally empty shell has one too.", "Energies are from the Fermi level, and states are counted down to −12 eV, or −17 for Si 3p. A shell may have gaps between its marks, so its centre is a mean and needn't be a level. Weight in a distant band can pull a mark far out, and the centre too.", "Densities of states are of both spins, and are converged to about 5%, except beside narrow peaks and in dips. Those at the Fermi level are averaged over about 0.1 eV, so beside a steep edge they take in its tail.", "The rest of the states lies in shells that aren't named, such as most elements' outer s, or in no orbital, as between the atoms. Most metals' empty p shells aren't projected on, so their neighbours' counts and shares take in part of that weight."], "values": {"filled_shells": {"Ni 3d": {"electrons_per_atom": 9.0, "centre_eV": -1.78, "lower_mark_eV": -4.0, "upper_mark_eV": -0.6}, "Cu 3d": {"electrons_per_atom": 9.7, "centre_eV": -2.9, "lower_mark_eV": -4.4, "upper_mark_eV": -1.1}, "Si 3p": {"electrons_per_atom": 3.1, "centre_eV": -5.0, "lower_mark_eV": -7.3, "upper_mark_eV": -1.8}}, "states_at_the_fermi_level_per_eV_per_atom": 0.29, "mean_states_per_eV_per_atom_in_ranges_from_the_fermi_level": {"−1.5 to 0 eV": 2.01, "−0.3 to 0 eV": 0.34, "0 to 0.3 eV": 0.41, "0 to 1.5 eV": 0.38}, "shares_at_the_fermi_level_percent": {"Ni 3d": 60, "Cu 3d": 15, "Si 3p": 6, "the rest": 18}, "states_at_the_fermi_level_per_eV_per_atom_of_its_element": {"Ni 3d": 0.35, "Cu 3d": 0.11, "Si 3p": 0.22}}, "structure": {"cell": {"a": 3.94, "b": 11.831, "c": 5.573}, "sites": [["Ni", "4k", 0, 0, 0.2638], ["Ni", "8n", 0, 0.3403, 0.2561], ["Cu", "2b", 0.5, 0, 0], ["Cu", "4i", 0, 0.1692, 0], ["Cu", "4j", 0, 0.1731, 0.5], ["Si", "2c", 0.5, 0, 0.5]], "relaxed_in": "r²SCAN", "starting_structure": "a guess, made by putting other elements into a known structure and scaling its cell"}, "ground_state": {"method": "r²SCAN", "program": "our DFT code", "energy_above_hull_meV_per_atom": 57, "magnetic_order": "none"}, "notes_on_the_results": {"notes": ["Within 1.5 eV of the Fermi level the density of states, per eV and atom and averaged over about 0.1 eV, is highest (3.24) at −1.30 eV. It stays above half of that from −1.98 to −0.43 eV, which reaches beyond those 1.5 eV. Within 1.5 eV of the Fermi level it is lowest (0.29) at −0.05 eV."]}, "run_times": {"this_property": ["Our DFT code, r²SCAN single point with density of states (12 atoms, 700 k-points, 3,888-point k-mesh for the density of states): 92 s on 16 vCPUs (Intel Xeon)."]}}